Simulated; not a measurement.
{"formula": "Ti4MnGa3", "space_group": "Pmm2", "property": "Bader charges", "method": {"name": "r²SCAN, with Bader's analysis of the density", "program": "our DFT code", "known_error": "In our tests on over 100 crystals, our DFT code's and VASP's mean charges of an element differed by 0.01 e in the median, and by about 0.3 e at most, in perchlorates, where our DFT code's match a calculation with all the electrons."}, "notes": ["Sites are numbered by element in the order of the structure's list, and are given only where an element's atoms differ by 0.05 e or more.", "A Bader charge is not an oxidation state: in a salt it's usually smaller, and in an alloy it also counts how the atoms share the space.", "Our own script averages the atoms' charges, and gives any maximum of the density on a bond between two like atoms of a non-metal or metalloid to those atoms.", "Electrons between the atoms, as in an electride, count as an atom's unless the density has a maximum there.", "The remaining notes are on the crystal's structure and ground state.", "r²SCAN can give a metal moments that are too large, or that the real one lacks, and can choose the wrong order."], "caution": "The crystal's structure or ground state is in some doubt; see the notes after the results.", "values": {"mean_charges_e": {"Ti": 1.11, "Mn": -0.91, "Ga": -1.17}, "charges_of_unlike_sites_e": {"Ti1": 1.09, "Ti2": 1.09, "Ti3": 1.14, "Ti4": 1.1, "Ga1": -1.35, "Ga2": -1.08, "Ga3": -1.09}, "mean_basin_volumes_Å3": {"Ti": 12.1, "Mn": 18.5, "Ga": 20.0}}, "structure": {"cell": {"a": 3.098, "b": 4.058, "c": 10.099}, "sites": [["Ti", "1a", 0, 0, 0], ["Ti", "1b", 0, 0.5, 0.3276], ["Ti", "1c", 0.5, 0, 0.5083], ["Ti", "1d", 0.5, 0.5, 0.8182], ["Mn", "1a", 0, 0, 0.7429], ["Ga", "1b", 0, 0.5, 0.5898], ["Ga", "1c", 0.5, 0, 0.2428], ["Ga", "1d", 0.5, 0.5, 0.0875]], "relaxed_in": "r²SCAN", "starting_structure": "a guess, made by putting other elements into a known structure and scaling its cell"}, "ground_state": {"method": "r²SCAN", "program": "our DFT code", "energy_above_hull_meV_per_atom": 114, "magnetic_order": "ferrimagnetic"}, "notes_on_the_results": {"notes": ["The remaining notes are on the crystal's structure and ground state.", "The crystal's relaxation moved far from the starting structure.", "The crystal lies 114 meV per atom above another structure of this formula, one from our own calculations in space group I4/mcm."]}, "run_times": {"this_property": ["Our DFT code, r²SCAN single point with Bader charges (8 atoms, 768 k-points, spin-polarised): 75 s on 16 vCPUs (AMD EPYC)."]}}